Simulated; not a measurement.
{"formula": "Fr2RbZrOF5", "space_group": "I4mm", "property": "Bader charges", "method": {"name": "r²SCAN, with Bader's analysis of the density", "program": "our DFT code", "known_error": "In our tests on over 100 crystals, our DFT code's and VASP's mean charges of an element differed by 0.01 e in the median, and by about 0.3 e at most, in perchlorates, where our DFT code's match a calculation with all the electrons."}, "notes": ["A Bader charge is not an oxidation state: in a salt it's usually smaller, and in an alloy it also counts how the atoms share the space.", "Our own script averages the atoms' charges, and gives any maximum of the density on a bond between two like atoms of a non-metal or metalloid to those atoms.", "The values leave out spin–orbit coupling.", "The remaining notes are on the crystal's structure and ground state.", "Nearly all the compounds of Fr from which the hull is built are copies of like elements' compounds, so a missing competing phase is likelier than usual.", "The gap of a halide in r²SCAN is typically 25 to 35% too narrow, by our tests."], "structure": {"cell": {"a": 6.741, "c": 9.611}, "sites": [["Fr", "4b", 0, 0.5, 0], ["Rb", "2a", 0, 0, 0.244], ["Zr", "2a", 0, 0, 0.7612], ["O", "2a", 0, 0, 0.9551], ["F", "2a", 0, 0, 0.5308], ["F", "8c", 0.216, 0.216, 0.7368]], "relaxed_in": "r²SCAN", "starting_structure": "a guess, made by putting other elements into another crystal's structure, with its cell estimated from like compounds, by learned potentials and a fit to DFT's volumes"}, "values": {"mean_charges_e": {"Fr": 0.93, "Rb": 0.89, "Zr": 2.71, "O": -1.3, "F": -0.83}, "mean_basin_volumes_Å3": {"Fr": 40.5, "Rb": 24.3, "Zr": 10.2, "O": 19.4, "F": 16.7}}, "ground_state": {"method": "r²SCAN", "program": "our DFT code", "energy_above_hull_meV_per_atom": 0, "magnetic_order": "none"}, "run_times": {"this_property": ["Our DFT code, r²SCAN single point with Bader charges (10 atoms, 200 k-points): 31 s on 4 vCPUs (Intel Xeon)."]}}